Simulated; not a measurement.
{"formula": "Na3HfF8", "space_group": "Cmcm", "property": "Bader charges", "method": {"name": "r²SCAN, with Bader's analysis of the density", "program": "our DFT code", "known_error": "In our tests on over 100 crystals, our DFT code's and VASP's mean charges of an element differed by 0.01 e in the median, and by about 0.3 e at most, in perchlorates, where our DFT code's match a calculation with all the electrons."}, "notes": ["Sites are numbered by element in the order of the structure's list, and are given only where an element's atoms differ by 0.05 e or more.", "A Bader charge is not an oxidation state: in a salt it's usually smaller, and in an alloy it also counts how the atoms share the space.", "Our own script averages the atoms' charges, and gives any maximum of the density on a bond between two like atoms of a non-metal or metalloid to those atoms.", "The values leave out spin–orbit coupling.", "The remaining notes are on the crystal's structure and ground state.", "Where the moments lie on non-metals, the gap in r²SCAN can be far narrower than a hybrid functional's.", "r²SCAN can choose the wrong magnetic order, or give one to a crystal that really has none."], "caution": "The crystal's structure or ground state is in some doubt; see the notes after the results.", "values": {"mean_charges_e": {"Na": 0.92, "Hf": 2.91, "F": -0.71}, "charges_of_unlike_sites_e": {"F1": -0.46, "F2": -0.79, "F3": -0.78, "F4": -0.79}, "mean_basin_volumes_Å3": {"Na": 8.6, "Hf": 9.8, "F": 17.5}}, "structure": {"cell": {"a": 7.308, "b": 14.195, "c": 7.087}, "sites": [["Na", "4c", 0, 0.0795, 0.25], ["Na", "8g", 0.2316, 0.3899, 0.25], ["Hf", "4c", 0, 0.6424, 0.25], ["F", "8f", 0, 0.0629, 0.5611], ["F", "8f", 0, 0.3662, 0.0335], ["F", "8g", 0.1952, 0.7398, 0.25], ["F", "8g", 0.199, 0.5448, 0.25]], "relaxed_in": "r²SCAN", "starting_structure": "a guess, made by putting other elements into another crystal's structure, and relaxing or resizing it with learned potentials"}, "ground_state": {"method": "r²SCAN", "program": "our DFT code", "energy_above_hull_meV_per_atom": 52, "magnetic_order": "antiferromagnetic"}, "notes_on_the_results": {"notes": ["The basins leave out 5% of the cell, where the density is under 0.001 electrons per bohr³.", "The remaining notes are on the crystal's structure and ground state.", "Learned potentials relaxed some other structures of this formula and put them higher, and DFT didn't calculate them, so one may still be lower."]}, "run_times": {"this_property": ["Our DFT code, r²SCAN single point with Bader charges (24 atoms, 120 k-points, spin-polarised): 66 s on 16 vCPUs (Intel Xeon)."]}}